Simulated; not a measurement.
{"series": "Wet etching by F⁻, with 3 further water molecules: Ge(OH)–OGeH₃, with OH or OGeH₃ on the centre", "what_changes": "the number of OGeH₃ groups on the centre", "about": "These values are gathered from the members' own records, and the series may have further members that aren't given here. A pair of members is compared in the methods that have both. The methods disagree on it if two put it in opposite orders, each by more than any stated margin, and it's otherwise too close to tell if one is within that margin. Signs are counted likewise. A percentage is null where the mean size is within the margin. Agreement between methods doesn't show that they're right.", "quantities": [{"quantity": "the free-energy barrier at 25 °C, in kJ/mol, as the largest rise from the separate reactants, their complex or an intermediate", "methods_and_checks": ["Each cluster is a free molecule, whose name gives the bond that breaks after a dash, or as atoms 1 and 2 of its SMILES, and one step's rate isn't a film's etch rate. The functionals' values are def2-TZVPD single points by PySCF 2.15.1, in SMD water unless another continuum is named, on B3LYP-D4's structures, which a learned potential proposed, and with B3LYP-D4's vibrations. Any CCSD(T) is Psi4 1.11's DLPNO, with MP2's correction to the basis limit and ωB97M-V's solvation. The separate reactants are the cluster alone, and the etchant with its waters, each at 1 mol/L but for water, which is pure. Every method's barrier is along the path whose top is the lowest found by ωB97M-V, though it may start from a minimum beside that path, and every method's highest free energy is on that same path, which needn't be the lowest by the other methods. These calculations missed their check against measurements. ωB97M-V's barriers are 13 kJ/mol (17%) off on average for molecules in water, and order 49 of 53 clearly different pairs rightly, but its differences are about as far off as the measured ones are large. Against films' etch rates it's 27 kJ/mol (30%) off for Si, Ge and their compounds, and 44 (54%) too low for metals' oxides. It orders only 24 of 35 clear pairs of films rightly, and wrongly makes nitride faster than silica in dilute HF, and Ge slower than Si in H₂O₂."], "members": [{"member": "Ge(OH)₃–OGeH₃", "note": "Associative.", "ωB97M-V": 73.2, "PBE0-D3(BJ)": 71.5, "r²SCAN-D4": 59.9, "LC-ωPBE-D3(BJ)": 80.0, "ωB97M-V in C-PCM": 62.2}, {"member": "Ge(OGeH₃)(OH)₂–OGeH₃", "note": "Associative.", "ωB97M-V": 71.3, "PBE0-D3(BJ)": 69.9, "r²SCAN-D4": 51.6, "LC-ωPBE-D3(BJ)": 77.6, "ωB97M-V in C-PCM": 60.8}, {"member": "Ge(OGeH₃)₂(OH)–OGeH₃", "note": "Associative.", "ωB97M-V": 72.4, "PBE0-D3(BJ)": 77.4, "r²SCAN-D4": 62.7, "LC-ωPBE-D3(BJ)": 83.0, "ωB97M-V in C-PCM": 62.9}], "agreement": {"margin": 4.0, "all methods": {"on_each_member's_sign": {"agree": 3, "disagree": 0}, "on_each_pair's_order": {"agree": 0, "disagree": 0, "too_close_to_tell": 3}}, "PBE0-D3(BJ) against ωB97M-V": {"on_each_member's_sign": {"agree": 3, "disagree": 0}, "on_each_pair's_order": {"agree": 0, "disagree": 0, "too_close_to_tell": 3}, "mean_difference": 0.633, "mean_absolute_difference_as_percent_of_the_mean_size": 3.7, "mean_absolute_difference_in_changes_between_members_as_percent_of_their_mean_size": null}, "r²SCAN-D4 against ωB97M-V": {"on_each_member's_sign": {"agree": 3, "disagree": 0}, "on_each_pair's_order": {"agree": 0, "disagree": 0, "too_close_to_tell": 3}, "mean_difference": -14.2, "mean_absolute_difference_as_percent_of_the_mean_size": 19.7, "mean_absolute_difference_in_changes_between_members_as_percent_of_their_mean_size": null}, "LC-ωPBE-D3(BJ) against ωB97M-V": {"on_each_member's_sign": {"agree": 3, "disagree": 0}, "on_each_pair's_order": {"agree": 0, "disagree": 0, "too_close_to_tell": 3}, "mean_difference": 7.9, "mean_absolute_difference_as_percent_of_the_mean_size": 10.9, "mean_absolute_difference_in_changes_between_members_as_percent_of_their_mean_size": null}, "ωB97M-V in C-PCM against ωB97M-V": {"on_each_member's_sign": {"agree": 3, "disagree": 0}, "on_each_pair's_order": {"agree": 0, "disagree": 0, "too_close_to_tell": 3}, "mean_difference": -10.3, "mean_absolute_difference_as_percent_of_the_mean_size": 14.3, "mean_absolute_difference_in_changes_between_members_as_percent_of_their_mean_size": null}}}, {"quantity": "the path's highest free energy above the separate reactants at 25 °C, in kJ/mol", "methods_and_checks": ["Each cluster is a free molecule, whose name gives the bond that breaks after a dash, or as atoms 1 and 2 of its SMILES, and one step's rate isn't a film's etch rate. The functionals' values are def2-TZVPD single points by PySCF 2.15.1, in SMD water unless another continuum is named, on B3LYP-D4's structures, which a learned potential proposed, and with B3LYP-D4's vibrations. Any CCSD(T) is Psi4 1.11's DLPNO, with MP2's correction to the basis limit and ωB97M-V's solvation. The separate reactants are the cluster alone, and the etchant with its waters, each at 1 mol/L but for water, which is pure. Every method's barrier is along the path whose top is the lowest found by ωB97M-V, though it may start from a minimum beside that path, and every method's highest free energy is on that same path, which needn't be the lowest by the other methods. These calculations missed their check against measurements. ωB97M-V's barriers are 13 kJ/mol (17%) off on average for molecules in water, and order 49 of 53 clearly different pairs rightly, but its differences are about as far off as the measured ones are large. Against films' etch rates it's 27 kJ/mol (30%) off for Si, Ge and their compounds, and 44 (54%) too low for metals' oxides. It orders only 24 of 35 clear pairs of films rightly, and wrongly makes nitride faster than silica in dilute HF, and Ge slower than Si in H₂O₂."], "members": [{"member": "Ge(OH)₃–OGeH₃", "ωB97M-V": 73.2, "PBE0-D3(BJ)": 71.5, "r²SCAN-D4": 59.9, "LC-ωPBE-D3(BJ)": 80.0, "ωB97M-V in C-PCM": 62.2}, {"member": "Ge(OGeH₃)(OH)₂–OGeH₃", "ωB97M-V": 71.3, "PBE0-D3(BJ)": 69.9, "r²SCAN-D4": 51.6, "LC-ωPBE-D3(BJ)": 77.6, "ωB97M-V in C-PCM": 60.8}, {"member": "Ge(OGeH₃)₂(OH)–OGeH₃", "ωB97M-V": 72.4, "PBE0-D3(BJ)": 77.4, "r²SCAN-D4": 62.7, "LC-ωPBE-D3(BJ)": 83.0, "ωB97M-V in C-PCM": 62.9}], "agreement": {"margin": 4.0, "all methods": {"on_each_member's_sign": {"agree": 3, "disagree": 0}, "on_each_pair's_order": {"agree": 0, "disagree": 0, "too_close_to_tell": 3}}, "PBE0-D3(BJ) against ωB97M-V": {"on_each_member's_sign": {"agree": 3, "disagree": 0}, "on_each_pair's_order": {"agree": 0, "disagree": 0, "too_close_to_tell": 3}, "mean_difference": 0.633, "mean_absolute_difference_as_percent_of_the_mean_size": 3.7, "mean_absolute_difference_in_changes_between_members_as_percent_of_their_mean_size": null}, "r²SCAN-D4 against ωB97M-V": {"on_each_member's_sign": {"agree": 3, "disagree": 0}, "on_each_pair's_order": {"agree": 0, "disagree": 0, "too_close_to_tell": 3}, "mean_difference": -14.2, "mean_absolute_difference_as_percent_of_the_mean_size": 19.7, "mean_absolute_difference_in_changes_between_members_as_percent_of_their_mean_size": null}, "LC-ωPBE-D3(BJ) against ωB97M-V": {"on_each_member's_sign": {"agree": 3, "disagree": 0}, "on_each_pair's_order": {"agree": 0, "disagree": 0, "too_close_to_tell": 3}, "mean_difference": 7.9, "mean_absolute_difference_as_percent_of_the_mean_size": 10.9, "mean_absolute_difference_in_changes_between_members_as_percent_of_their_mean_size": null}, "ωB97M-V in C-PCM against ωB97M-V": {"on_each_member's_sign": {"agree": 3, "disagree": 0}, "on_each_pair's_order": {"agree": 0, "disagree": 0, "too_close_to_tell": 3}, "mean_difference": -10.3, "mean_absolute_difference_as_percent_of_the_mean_size": 14.3, "mean_absolute_difference_in_changes_between_members_as_percent_of_their_mean_size": null}}}]}